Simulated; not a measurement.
{"series": "The cleavage of diamond-cubic Si", "what_changes": "the plane", "about": "These values are gathered from the members' own records, and the series may have further members that aren't given here. A pair of members is compared in the methods that have both. The methods disagree on it if two put it in opposite orders, each by more than any stated margin, and it's otherwise too close to tell if one is within that margin. Signs are counted likewise. A percentage is null where the mean size is within the margin. Agreement between methods doesn't show that they're right.", "quantities": [{"quantity": "the lowest relaxed work of separation, in J/m²", "methods_and_checks": ["The work of separation is the energy to part the crystal at a cut, per unit area, and so is the sum of the two new faces' energies. The rigid one moves the two sides apart with no atom relaxed, and the traction is its slope with the opening. r²SCAN relaxed a member in VASP 6.6.1 (a patched build), and any other functional is a single point on its structures, strained to its own lattice but for HSE06 and r²SCAN+rVV10. On the cases calculated so far, the main method missed its check against published measurements, most of them taken from abstracts or at second hand: Griffith's toughness was off by 31% (0.18 MPa√m) at the median of 37 measured planes of brittle crystals, and too low in 25, and the order was right in 92% of the pairs whose measurements differ by over 30%. The plane of lowest toughness was one that is seen to cleave most readily in 36 of 47 crystals."], "members": [{"member": "(1 1 1)", "note": "The grid moves Bader's charges by up to 0.07 e among a slab's like atoms, so their mean is given, and a smaller charge means nothing.", "r2SCAN": 2.95, "PBEsol": 2.76, "r2SCAN+rVV10": 3.22, "HSE06": 2.98}, {"member": "(1 0 0)", "note": "From either of two starts, a single point for PBEsol's value kept under half the moments of the state that it repeats, so it may be another magnetic state's. The grid moves Bader's charges by up to 0.07 e among a slab's like atoms, so their mean is given, and a smaller charge means nothing.", "r2SCAN": 2.93, "PBEsol": 2.68, "r2SCAN+rVV10": 3.2, "HSE06": 2.87}, {"member": "(1 1 0)", "note": "Even in the plane's own cell, the clean faces are a reconstruction that the search found, and which may need heat to form. Relaxed as they were cut, their work without spin is 0.48 J/m², or 14%, higher. The grid moves Bader's charges by up to 0.06 e among a slab's like atoms, so their mean is given, and a smaller charge means nothing.", "r2SCAN": 3.4, "PBEsol": 3.06, "r2SCAN+rVV10": 3.66, "HSE06": 3.37}, {"member": "(3 1 1)", "note": "From either of two starts, a single point for PBEsol's value kept under half the moments of the state that it repeats, so it may be another magnetic state's.", "r2SCAN": 3.0, "PBEsol": 2.73, "r2SCAN+rVV10": 3.27, "HSE06": 3.0}, {"member": "(2 1 0)", "note": "From either of two starts, a single point for PBEsol's value kept under half the moments of the state that it repeats, so it may be another magnetic state's.", "r2SCAN": 3.25, "PBEsol": 2.98, "r2SCAN+rVV10": 3.52, "HSE06": 3.27}, {"member": "(2 1 1)", "note": "The grid moves Bader's charges by up to 0.06 e among a slab's like atoms, so their mean is given, and a smaller charge means nothing. The wider slab's relaxation reaches its held middle, whose bonds changed by up to 2.4% and whose forces reach 0.5 eV/Å. So a thicker slab may give a lower work. Atoms over 2 Å below the wider slab's faces moved by up to 0.9 Å, which in a metastable crystal may begin another phase. Part of the gain would then be the crystal's, and grow with the slab's thickness. From either of two starts, a single point for PBEsol's value kept under half the moments of the state that it repeats, so it may be another magnetic state's.", "r2SCAN": 3.08, "PBEsol": 2.84, "r2SCAN+rVV10": 3.35, "HSE06": 3.05}, {"member": "(3 1 0)", "note": "From either of two starts, a single point for PBEsol's value kept under half the moments of the state that it repeats, so it may be another magnetic state's.", "r2SCAN": 3.3, "PBEsol": 3.0, "r2SCAN+rVV10": 3.56, "HSE06": 3.3}], "agreement": {"margin": 0.03, "all methods": {"on_each_member's_sign": {"agree": 7, "disagree": 0}, "on_each_pair's_order": {"agree": 18, "disagree": 0, "too_close_to_tell": 3}}, "PBEsol against r2SCAN": {"on_each_member's_sign": {"agree": 7, "disagree": 0}, "on_each_pair's_order": {"agree": 18, "disagree": 0, "too_close_to_tell": 3}, "mean_difference": -0.266, "mean_absolute_difference_as_percent_of_the_mean_size": 8.5, "mean_absolute_difference_in_changes_between_members_as_percent_of_their_mean_size": 25.0}, "r2SCAN+rVV10 against r2SCAN": {"on_each_member's_sign": {"agree": 7, "disagree": 0}, "on_each_pair's_order": {"agree": 20, "disagree": 0, "too_close_to_tell": 1}, "mean_difference": 0.267, "mean_absolute_difference_as_percent_of_the_mean_size": 8.5, "mean_absolute_difference_in_changes_between_members_as_percent_of_their_mean_size": 2.1}, "HSE06 against r2SCAN": {"on_each_member's_sign": {"agree": 7, "disagree": 0}, "on_each_pair's_order": {"agree": 18, "disagree": 0, "too_close_to_tell": 3}, "mean_difference": -0.01, "mean_absolute_difference_as_percent_of_the_mean_size": 0.8, "mean_absolute_difference_in_changes_between_members_as_percent_of_their_mean_size": 16.9}}}, {"quantity": "the rigid work of separation, in J/m²", "methods_and_checks": ["The work of separation is the energy to part the crystal at a cut, per unit area, and so is the sum of the two new faces' energies. The rigid one moves the two sides apart with no atom relaxed, and the traction is its slope with the opening. r²SCAN relaxed a member in VASP 6.6.1 (a patched build), and any other functional is a single point on its structures, strained to its own lattice but for HSE06 and r²SCAN+rVV10. On the cases calculated so far, the main method missed its check against published measurements, most of them taken from abstracts or at second hand: Griffith's toughness was off by 31% (0.18 MPa√m) at the median of 37 measured planes of brittle crystals, and too low in 25, and the order was right in 92% of the pairs whose measurements differ by over 30%. The plane of lowest toughness was one that is seen to cleave most readily in 36 of 47 crystals."], "members": [{"member": "(1 1 1)", "note": "The grid moves Bader's charges by up to 0.07 e among a slab's like atoms, so their mean is given, and a smaller charge means nothing.", "r2SCAN": 3.2, "PBEsol": 3.32, "r2SCAN+rVV10": 3.46}, {"member": "(1 0 0)", "note": "From either of two starts, a single point for PBEsol's value kept under half the moments of the state that it repeats, so it may be another magnetic state's. The grid moves Bader's charges by up to 0.07 e among a slab's like atoms, so their mean is given, and a smaller charge means nothing.", "r2SCAN": 4.86, "PBEsol": 4.59, "r2SCAN+rVV10": 5.12}, {"member": "(1 1 0)", "note": "Even in the plane's own cell, the clean faces are a reconstruction that the search found, and which may need heat to form. Relaxed as they were cut, their work without spin is 0.48 J/m², or 14%, higher. The grid moves Bader's charges by up to 0.06 e among a slab's like atoms, so their mean is given, and a smaller charge means nothing.", "r2SCAN": 3.9, "PBEsol": 3.89, "r2SCAN+rVV10": 4.17}, {"member": "(3 1 1)", "note": "From either of two starts, a single point for PBEsol's value kept under half the moments of the state that it repeats, so it may be another magnetic state's.", "r2SCAN": 4.55, "PBEsol": 4.39, "r2SCAN+rVV10": 4.83}, {"member": "(2 1 0)", "note": "From either of two starts, a single point for PBEsol's value kept under half the moments of the state that it repeats, so it may be another magnetic state's.", "r2SCAN": 4.5, "PBEsol": 4.29, "r2SCAN+rVV10": 4.76}, {"member": "(2 1 1)", "note": "The grid moves Bader's charges by up to 0.06 e among a slab's like atoms, so their mean is given, and a smaller charge means nothing. The wider slab's relaxation reaches its held middle, whose bonds changed by up to 2.4% and whose forces reach 0.5 eV/Å. So a thicker slab may give a lower work. Atoms over 2 Å below the wider slab's faces moved by up to 0.9 Å, which in a metastable crystal may begin another phase. Part of the gain would then be the crystal's, and grow with the slab's thickness. From either of two starts, a single point for PBEsol's value kept under half the moments of the state that it repeats, so it may be another magnetic state's.", "r2SCAN": 4.21, "PBEsol": 4.15, "r2SCAN+rVV10": 4.49}, {"member": "(3 1 0)", "note": "From either of two starts, a single point for PBEsol's value kept under half the moments of the state that it repeats, so it may be another magnetic state's.", "r2SCAN": 4.7, "PBEsol": 4.49, "r2SCAN+rVV10": 4.97}], "agreement": {"margin": 0.03, "all methods": {"on_each_member's_sign": {"agree": 7, "disagree": 0}, "on_each_pair's_order": {"agree": 21, "disagree": 0}}, "PBEsol against r2SCAN": {"on_each_member's_sign": {"agree": 7, "disagree": 0}, "on_each_pair's_order": {"agree": 21, "disagree": 0}, "mean_difference": -0.114, "mean_absolute_difference_as_percent_of_the_mean_size": 3.5, "mean_absolute_difference_in_changes_between_members_as_percent_of_their_mean_size": 24.9}, "r2SCAN+rVV10 against r2SCAN": {"on_each_member's_sign": {"agree": 7, "disagree": 0}, "on_each_pair's_order": {"agree": 21, "disagree": 0}, "mean_difference": 0.269, "mean_absolute_difference_as_percent_of_the_mean_size": 6.3, "mean_absolute_difference_in_changes_between_members_as_percent_of_their_mean_size": 1.6}}}, {"quantity": "the peak of the rigid traction, in GPa", "methods_and_checks": ["The work of separation is the energy to part the crystal at a cut, per unit area, and so is the sum of the two new faces' energies. The rigid one moves the two sides apart with no atom relaxed, and the traction is its slope with the opening. r²SCAN relaxed a member in VASP 6.6.1 (a patched build), and any other functional is a single point on its structures, strained to its own lattice but for HSE06 and r²SCAN+rVV10. On the cases calculated so far, the main method missed its check against published measurements, most of them taken from abstracts or at second hand: Griffith's toughness was off by 31% (0.18 MPa√m) at the median of 37 measured planes of brittle crystals, and too low in 25, and the order was right in 92% of the pairs whose measurements differ by over 30%. The plane of lowest toughness was one that is seen to cleave most readily in 36 of 47 crystals."], "members": [{"member": "(1 1 1)", "note": "The grid moves Bader's charges by up to 0.07 e among a slab's like atoms, so their mean is given, and a smaller charge means nothing.", "r2SCAN": 22.3, "PBEsol": 21.4, "r2SCAN+rVV10": 22.8}, {"member": "(1 0 0)", "note": "From either of two starts, a single point for PBEsol's value kept under half the moments of the state that it repeats, so it may be another magnetic state's. The grid moves Bader's charges by up to 0.07 e among a slab's like atoms, so their mean is given, and a smaller charge means nothing.", "r2SCAN": 34.0, "PBEsol": 30.4, "r2SCAN+rVV10": 34.1}, {"member": "(1 1 0)", "note": "Even in the plane's own cell, the clean faces are a reconstruction that the search found, and which may need heat to form. Relaxed as they were cut, their work without spin is 0.48 J/m², or 14%, higher. The grid moves Bader's charges by up to 0.06 e among a slab's like atoms, so their mean is given, and a smaller charge means nothing.", "r2SCAN": 25.6, "PBEsol": 24.4, "r2SCAN+rVV10": 26.1}, {"member": "(3 1 1)", "note": "From either of two starts, a single point for PBEsol's value kept under half the moments of the state that it repeats, so it may be another magnetic state's.", "r2SCAN": 29.3, "PBEsol": 27.6, "r2SCAN+rVV10": 29.7}, {"member": "(2 1 0)", "note": "From either of two starts, a single point for PBEsol's value kept under half the moments of the state that it repeats, so it may be another magnetic state's.", "r2SCAN": 30.6, "PBEsol": 28.7, "r2SCAN+rVV10": 31.0}, {"member": "(2 1 1)", "note": "The grid moves Bader's charges by up to 0.06 e among a slab's like atoms, so their mean is given, and a smaller charge means nothing. The wider slab's relaxation reaches its held middle, whose bonds changed by up to 2.4% and whose forces reach 0.5 eV/Å. So a thicker slab may give a lower work. Atoms over 2 Å below the wider slab's faces moved by up to 0.9 Å, which in a metastable crystal may begin another phase. Part of the gain would then be the crystal's, and grow with the slab's thickness. From either of two starts, a single point for PBEsol's value kept under half the moments of the state that it repeats, so it may be another magnetic state's.", "r2SCAN": 25.6, "PBEsol": 24.3, "r2SCAN+rVV10": 26.0}, {"member": "(3 1 0)", "note": "From either of two starts, a single point for PBEsol's value kept under half the moments of the state that it repeats, so it may be another magnetic state's.", "r2SCAN": 33.2, "PBEsol": 30.7, "r2SCAN+rVV10": 33.5}], "agreement": {"margin": 0.3, "all methods": {"on_each_member's_sign": {"agree": 7, "disagree": 0}, "on_each_pair's_order": {"agree": 19, "disagree": 0, "too_close_to_tell": 2}}, "PBEsol against r2SCAN": {"on_each_member's_sign": {"agree": 7, "disagree": 0}, "on_each_pair's_order": {"agree": 19, "disagree": 0, "too_close_to_tell": 2}, "mean_difference": -1.87, "mean_absolute_difference_as_percent_of_the_mean_size": 6.5, "mean_absolute_difference_in_changes_between_members_as_percent_of_their_mean_size": 20.4}, "r2SCAN+rVV10 against r2SCAN": {"on_each_member's_sign": {"agree": 7, "disagree": 0}, "on_each_pair's_order": {"agree": 20, "disagree": 0, "too_close_to_tell": 1}, "mean_difference": 0.371, "mean_absolute_difference_as_percent_of_the_mean_size": 1.3, "mean_absolute_difference_in_changes_between_members_as_percent_of_their_mean_size": 2.9}}}, {"quantity": "Griffith's toughness at its least, in MPa√m", "methods_and_checks": ["The work of separation is the energy to part the crystal at a cut, per unit area, and so is the sum of the two new faces' energies. The rigid one moves the two sides apart with no atom relaxed, and the traction is its slope with the opening. r²SCAN relaxed a member in VASP 6.6.1 (a patched build), and any other functional is a single point on its structures, strained to its own lattice but for HSE06 and r²SCAN+rVV10. On the cases calculated so far, the main method missed its check against published measurements, most of them taken from abstracts or at second hand: Griffith's toughness was off by 31% (0.18 MPa√m) at the median of 37 measured planes of brittle crystals, and too low in 25, and the order was right in 92% of the pairs whose measurements differ by over 30%. The plane of lowest toughness was one that is seen to cleave most readily in 36 of 47 crystals."], "members": [{"member": "(1 1 1)", "note": "The grid moves Bader's charges by up to 0.07 e among a slab's like atoms, so their mean is given, and a smaller charge means nothing.", "r2SCAN": 0.73}, {"member": "(1 0 0)", "note": "From either of two starts, a single point for PBEsol's value kept under half the moments of the state that it repeats, so it may be another magnetic state's. The grid moves Bader's charges by up to 0.07 e among a slab's like atoms, so their mean is given, and a smaller charge means nothing.", "r2SCAN": 0.7}, {"member": "(1 1 0)", "note": "Even in the plane's own cell, the clean faces are a reconstruction that the search found, and which may need heat to form. Relaxed as they were cut, their work without spin is 0.48 J/m², or 14%, higher. The grid moves Bader's charges by up to 0.06 e among a slab's like atoms, so their mean is given, and a smaller charge means nothing.", "r2SCAN": 0.76}, {"member": "(3 1 1)", "note": "From either of two starts, a single point for PBEsol's value kept under half the moments of the state that it repeats, so it may be another magnetic state's.", "r2SCAN": 0.72}, {"member": "(2 1 0)", "note": "From either of two starts, a single point for PBEsol's value kept under half the moments of the state that it repeats, so it may be another magnetic state's.", "r2SCAN": 0.74}, {"member": "(2 1 1)", "note": "The grid moves Bader's charges by up to 0.06 e among a slab's like atoms, so their mean is given, and a smaller charge means nothing. The wider slab's relaxation reaches its held middle, whose bonds changed by up to 2.4% and whose forces reach 0.5 eV/Å. So a thicker slab may give a lower work. Atoms over 2 Å below the wider slab's faces moved by up to 0.9 Å, which in a metastable crystal may begin another phase. Part of the gain would then be the crystal's, and grow with the slab's thickness. From either of two starts, a single point for PBEsol's value kept under half the moments of the state that it repeats, so it may be another magnetic state's.", "r2SCAN": 0.73}, {"member": "(3 1 0)", "note": "From either of two starts, a single point for PBEsol's value kept under half the moments of the state that it repeats, so it may be another magnetic state's.", "r2SCAN": 0.74}]}]}